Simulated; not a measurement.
{"formula": "GeAsTe3", "space_group": "P-31m", "property": "Seebeck coefficient against doping and temperature", "of": {"carriers": "electrons"}, "method": {"name": "Boltzmann equation at a constant relaxation time, on HSE06's bands with spin–orbit coupling, as our own script fitted them to its levels and r²SCAN's", "program": "The DFT code and BoltzTraP2 26.3.1", "known_error": "In our tests on 16 doped crystals with gaps under 1 eV in r²SCAN, it missed 66 measured coefficients by 20 μV/K in the median, and nine in ten by under 70."}, "notes": ["BoltzTraP2 interpolated the bands from 329 k-points that symmetry leaves distinct, and misses further points near the edges by about 1 meV.", "The undoped values hang on the gap, and the coefficient above all on the assumption that electrons and holes have the same relaxation time. At 300 K they hold only for a perfect crystal, since a real one's defects can outnumber so few carriers. At 300 K the coefficient can be tens of μV/K off, since the sums count no state over 18 kT from the Fermi level.", "Each mass is that of one parabolic band with as many electrons and the same conductivity or Seebeck coefficient. Those are of the electrons alone, and count the undoped crystal's own among them.", "The values without an axis are for grains of all orientations side by side.", "While one sign of carrier conducts, the coefficient depends on how the relaxation time changes with energy, and not on its length. The second set of values has scattering in proportion to the density of states, which in doped crystals missed measurements by more, nearly always falling short, and sometimes had the wrong sign.", "Doping only moves the Fermi level in the static crystal's bands, which is crude at 10²¹ per cm³. Phonon drag and polarons are left out, and whether the crystal can be so doped or so heated isn't calculated."], "caution": "Some of these results are doubtful; see the notes after them.", "structure": {"cell": {"a": 7.033, "c": 7.112}, "sites": [["Ge", "2e", 0, 0, 0.1668], ["As", "2c", "1/3", "2/3", 0], ["Te", "6k", 0.355, 0, 0.2624]], "relaxed_in": "r²SCAN+rVV10", "starting_structure": "a guess, made by putting other elements into another crystal's structure, and relaxing or resizing it with learned potentials"}, "values": {"net_doping_per_cm3": [1e+18, 1e+19, 1e+20, 1e+21], "seebeck_coefficient_microvolt_per_K": {"300 K": [-224, -115, -60, null], "600 K": [-378, -225, -125, null], "900 K": [-231, -307, -183, -85]}, "seebeck_coefficient_with_scattering_by_density_of_states_microvolt_per_K": {"300 K": [-146, -3, -2, null], "600 K": [-250, -79, -5, null], "900 K": [-254, -152, -27, 20]}, "seebeck_coefficient_by_axis_microvolt_per_K": {"a": {"300 K": [-222, -109, -57, null], "600 K": [-371, -216, -120, null], "900 K": [-247, -300, -178, -83]}, "c": {"300 K": [-240, -154, -71, null], "600 K": [-418, -269, -142, null], "900 K": [-170, -336, -203, -93]}}, "conductivity_over_relaxation_time_1e18_per_ohm_m_s": {"300 K": [0.28, 2.1, 12, null], "600 K": [0.2, 1.7, 11, null], "900 K": [0.41, 1.3, 9.8, 56]}, "conductivity_over_relaxation_time_by_axis_1e18_per_ohm_m_s": {"a": {"300 K": [0.37, 2.8, 15, null], "600 K": [0.25, 2.1, 13, null], "900 K": [0.48, 1.6, 12, 64]}, "c": {"300 K": [0.094, 0.87, 7.9, null], "600 K": [0.088, 0.83, 7.4, null], "900 K": [0.25, 0.76, 6.5, 42]}}, "undoped_seebeck_coefficient_microvolt_per_K": {"300 K": -553, "600 K": -254, "900 K": -155}, "undoped_seebeck_coefficient_with_scattering_by_density_of_states_microvolt_per_K": {"300 K": -841, "600 K": -404, "900 K": -266}, "undoped_seebeck_coefficient_by_axis_microvolt_per_K": {"a": {"300 K": -626, "600 K": -294, "900 K": -179}, "c": {"300 K": -131, "600 K": -76, "900 K": -67}}, "undoped_conductivity_over_relaxation_time_1e18_per_ohm_m_s": {"300 K": 8.6e-05, "600 K": 0.037, "900 K": 0.35}, "undoped_conductivity_over_relaxation_time_by_axis_1e18_per_ohm_m_s": {"a": {"300 K": 0.00011, "600 K": 0.045, "900 K": 0.42}, "c": {"300 K": 3.8e-05, "600 K": 0.02, "900 K": 0.23}}, "undoped_carriers_of_each_sign_per_cm3": {"300 K": 240000000000000.0, "600 K": 1.4e+17, "900 K": 1.9e+18}, "fermi_level_above_the_conduction_band_bottom_eV": {"300 K": [0.01, 0.11, 0.27, null], "600 K": [-0.07, 0.06, 0.24, null], "900 K": [-0.14, -0.02, 0.19, 0.48]}, "conductivity_mass_in_electron_masses": {"300 K": [0.1, 0.13, 0.23, null], "600 K": [0.15, 0.17, 0.25, null], "900 K": [0.21, 0.22, 0.29, 0.5]}, "seebeck_mass_in_electron_masses": {"300 K": [0.12, 0.2, 0.44, null], "600 K": [0.22, 0.28, 0.51, null], "900 K": [0.38, 0.41, 0.6, 1.0]}, "highest_power_factor_over_relaxation_time_1e10_W_per_m_K2_s": {"300 K": 9.6, "600 K": 28, "900 K": 46}, "doping_at_that_power_factor_per_cm3": {"300 K": 7e+20, "600 K": 6e+20, "900 K": 5e+20}, "seebeck_coefficient_at_that_power_factor_microvolt_per_K": {"300 K": -43, "600 K": -79, "900 K": -113}, "with_a_coefficient_of_at_least_100_microvolt_per_K": {"highest_power_factor_over_relaxation_time_1e10_W_per_m_K2_s": {"300 K": 3.6, "600 K": 24}, "doping_at_that_power_factor_per_cm3": {"300 K": 2e+19, "600 K": 3e+20}, "seebeck_coefficient_at_that_power_factor_microvolt_per_K": {"300 K": -100, "600 K": -101}}, "gap_of_these_bands_eV": 0.53}, "ground_state": {"method": "r²SCAN+rVV10", "program": "dft", "energy_above_hull_meV_per_atom": 15, "magnetic_order": "none"}, "notes_on_the_results": {"notes": ["The bands are r²SCAN's, corrected by a fit to HSE06's own levels at 37 k-points. Near the edges the fit misses a point that is left out of it by about 3 meV, on average.", "The bands have a gap of 0.53 eV, against a gap of 0.34 eV in r²SCAN with spin–orbit coupling.", "Within 0.3 eV of their bottom, the conduction bands have minima at A (one valley) and at a point near k = (0.33, 0.33, 0.05) (2 valleys, 0.12 eV higher). Here k is in the reciprocal axes of the conventional cell. Valleys with a barrier of under 15 meV between them count as one.", "The undoped crystal's own electrons and holes change the coefficient by 10 μV/K or more up to 10¹⁹ per cm³ at 900 K, and the second set's often at heavier doping and lower temperature too. Those values hang on the gap, and on giving electrons and holes the same relaxation time.", "A null Seebeck coefficient at one doping is where the Fermi level would lie over 0.5 eV beyond the gap, which wasn't calculated.", "The highest power factor is sought among the dopings of 10¹⁷ to 10²¹ per cm³ that give the coefficient the carriers' own sign, and leave the Fermi level within 0.5 eV of the gap. At 300 and 600 K its coefficient is under 100 μV/K in size, so the carriers' own conduction of heat would leave a poor thermoelectric.", "The remaining notes are on the crystal's structure and ground state.", "In r²SCAN+rVV10, a gap as narrow as this crystal's is often half the real one, or less."]}, "run_times": {"this_property": ["r²SCAN single point, 2 runs (10 atoms): 7 s (4×4×4 k-mesh) and 9 s (150 k-points) on 4 vCPUs (AMD EPYC).", "r²SCAN single point with band energies (10 atoms, 81 k-points, bands at 66 k-points): 8 s on 16 vCPUs (AMD EPYC).", "r²SCAN single point with band energies, 4 runs (10 atoms, 81 k-points): from 9 s to 11 s (both of those: bands at 21 k-points) on 4 vCPUs (AMD EPYC), summing to 39 s.", "r²SCAN+SOC single point with band energies, 8 runs (10 atoms, 4×4×4 k-mesh): from 12 s (bands at 7 k-points) to 39 s (bands at 66 k-points) on 16 vCPUs (AMD EPYC), summing to 3.7 min.", "Gaussian-process model of a hybrid's correction to the bands, 3 runs: 1 s each on 4 vCPUs, summing to 3 s.", "HSE06+SOC single point with band energies, 2 runs (10 atoms, 3×3×3 k-mesh, bands at 9 k-points, light settings): 1.7 to 2.4 min each on 32 vCPUs (AMD EPYC).", "r²SCAN+SOC single point with band energies (10 atoms, 4×4×4 k-mesh, bands at 20 k-points): 17 s on 16 vCPUs (AMD EPYC).", "HSE06+SOC single point with band energies, 2 runs (10 atoms, 3×3×3 k-mesh, bands at 6 k-points, light settings): 89 to 94 s each on 32 vCPUs (AMD EPYC).", "BoltzTraP2, band interpolation and Boltzmann transport (10 atoms, 8 bands, 329 irreducible k-points): 11 s on 4 vCPUs (Intel Xeon).", "BoltzTraP2, band interpolation and search for valleys (10 atoms, 8 bands, 329 irreducible k-points): 6 s on 4 vCPUs (Intel Xeon).", "Together these used 5.0 vCPU-hours."]}}